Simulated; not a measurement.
{"formula": "KRaSiO3(OH)", "space_group": "P2_1", "property": "effective masses", "method": {"name": "r²SCAN without spin–orbit coupling or phonons, as the bare bands' conductivity masses, averaged over each edge's carriers at 300 K", "program": "The DFT code and BoltzTraP2 26.3.1"}, "notes": ["A carrier's mass is the harmonic mean over directions.", "The distance to the next band is the least at one k-point, among the states within 0.1 eV of the edge.", "Spin–orbit coupling on its heavy atoms can change the masses markedly.", "The remaining notes are on the crystal's structure and ground state.", "Nearly all the compounds of Ra from which the hull is built are copies of like elements' compounds, so a missing competing phase is likelier than usual.", "The gap in r²SCAN is typically 20 to 30% too narrow, by our tests."], "caution": "Some of these results are doubtful; see the notes after them.", "values": {"electron_mass_mₑ": 0.43, "electron_masses_by_direction_mₑ": {"at 14° from a": 0.43, "across that direction": 0.44}, "electron_density_of_states_mass_mₑ": 0.43, "effective_density_of_conduction_states_at_300_K_per_cm3": 7e+18, "conduction_bottom_at": "Γ", "distance_to_the_next_conduction_band_eV": 1.53, "hole_mass_mₑ": 6.5, "hole_masses_by_direction_mₑ": {"at 2° from [10−1]": 4.7, "along b": 5.8, "along [101]": 14}, "hole_density_of_states_mass_mₑ": 10, "effective_density_of_valence_states_at_300_K_per_cm3": 8.2e+20, "valence_top_at": "Γ", "distance_to_the_next_valence_band_eV": 0.0}, "structure": {"cell": {"a": 5.974, "b": 8.271, "c": 5.876, "beta": 118.66}, "sites": [["K", "2a", 0.1941, 0, 0.3745], ["Ra", "2a", 0.4928, 0.7445, 0.026], ["H", "2a", 0.0706, 0.7069, 0.4881], ["Si", "2a", 0.1196, 0.4752, 0.2915], ["O", "2a", 0.143, 0.3213, 0.4757], ["O", "2a", 0.1764, 0.0053, 0.9211], ["O", "2a", 0.212, 0.6434, 0.4864], ["O", "2a", 0.3107, 0.4683, 0.1695]], "relaxed_in": "r²SCAN", "starting_structure": "a guess, made by putting other elements into another crystal's structure, with its cell estimated from like compounds, by learned potentials and a fit to DFT's volumes"}, "ground_state": {"method": "r²SCAN", "program": "dft", "energy_above_hull_meV_per_atom": 25, "magnetic_order": "none"}, "notes_on_the_results": {"on_the_method": {"known_error": "We have no test on bands as narrow as its holes', whose masses depend strongly on the functional, and whose real carriers often hop as small polarons, while in our tests the electrons' masses of 12 semiconductors were 8% off HSE06's."}}, "run_times": {"this_property": ["r²SCAN single point with band energies, 5 runs (16 atoms, 48 k-points): from 21 s (bands at 73 k-points) to 84 s (bands at 320 k-points) on 16 vCPUs (Intel Xeon), summing to 4.2 min.", "r²SCAN single point with band energies, 2 runs (16 atoms, 48 k-points): 36 s (bands at 5 k-points) and 41 s (bands at 1 k-point) on 4 vCPUs (Intel Xeon).", "BoltzTraP2, band interpolation and Boltzmann transport (16 atoms, 6 bands, 484 irreducible k-points): 24 s on 4 vCPUs (AMD EPYC).", "Together these used 74 vCPU-minutes."]}}